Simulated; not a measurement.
{"series": "Paramagnetic Sc on a site of a group-IV crystal, at the charge 0, with S = 1/2", "what_changes": "the host or the site, and with them perhaps the atom that holds the spin", "about": "These values are gathered from the members' own records, and the series may have further members that aren't given here. A pair of members is compared in the methods that have both. The methods disagree on it if two put it in opposite orders, each by more than any stated margin, and it's otherwise too close to tell if one is within that margin. Signs are counted likewise. A percentage is null where the mean size is within the margin. Agreement between methods doesn't show that they're right.", "quantities": [{"quantity": "the isotropic hyperfine coupling of ⁴⁵Sc, in MHz", "methods_and_checks": ["These are calculated by DFT in VASP, in HSE06, a dielectric-dependent PBE0, r²SCAN and PBEsol, all at HSE06's static structure, with no spin–orbit coupling. Even in the hybrids, a small isotropic part can be off by tens of per cent or more for that reason, as each record's tests on radicals show. Each cell has one k-point. For the same spin density a coupling goes as 1/S. Against measured couplings, HSE06's median error in size was 7% for nuclei other than transition-metal guests' own, which passed our check, and 39% for those, which missed it: d³ and d⁵ ions were too small, and the d⁷ and d⁸ ions of Co, Ni and Cu too large."], "members": [{"member": "Sc_C(0) in diamond", "HSE06": -12.1, "DD-PBE0": -14.1, "r²SCAN": 8.98}, {"member": "Sc_Si(0) in 3C-SiC", "note": "its own record has a further note", "HSE06": 47.2, "DD-PBE0": 22.2, "r²SCAN": 50.4, "PBEsol": -12.1}, {"member": "Sc_Si(0) in 4H-SiC", "note": "on the quasi-cubic site of Si. In PBEsol this coupling differs between the one k-point and a mesh by 113% of the larger.", "HSE06": 14.4, "DD-PBE0": -3.04, "r²SCAN": 27.5, "PBEsol": -13.6}, {"member": "Sc_Si(0) in silicon", "note": "its one k-point may be rough. In PBEsol this coupling differs between the one k-point and a mesh by 66% of the larger.", "HSE06": 37.4, "DD-PBE0": 17.9, "r²SCAN": 70.5}]}, {"quantity": "the net spin in the space that is nearer to the guest than to any other atom, in electrons", "methods_and_checks": ["These are calculated by DFT in VASP, in HSE06, a dielectric-dependent PBE0, r²SCAN and PBEsol, all at HSE06's static structure, with no spin–orbit coupling. Even in the hybrids, a small isotropic part can be off by tens of per cent or more for that reason, as each record's tests on radicals show. Each cell has one k-point. For the same spin density a coupling goes as 1/S. Against measured couplings, HSE06's median error in size was 7% for nuclei other than transition-metal guests' own, which passed our check, and 39% for those, which missed it: d³ and d⁵ ions were too small, and the d⁷ and d⁸ ions of Co, Ni and Cu too large."], "members": [{"member": "Sc_C(0) in diamond", "HSE06": 0.114, "DD-PBE0": 0.124, "r²SCAN": 0.127, "PBEsol": 0.149}, {"member": "Sc_Si(0) in 3C-SiC", "note": "its own record has a further note", "HSE06": 0.109, "DD-PBE0": 0.109, "r²SCAN": 0.112, "PBEsol": 0.104}, {"member": "Sc_Si(0) in 4H-SiC", "note": "on the quasi-cubic site of Si", "HSE06": 0.101, "DD-PBE0": 0.101, "r²SCAN": 0.104, "PBEsol": 0.098}, {"member": "Sc_Si(0) in silicon", "note": "its one k-point may be rough", "HSE06": 0.183, "DD-PBE0": 0.176, "r²SCAN": 0.19, "PBEsol": 0.142}], "agreement": {"margin": 0.02, "all methods": {"on_each_member's_sign": {"agree": 4, "disagree": 0}, "on_each_pair's_order": {"agree": 2, "disagree": 0, "too_close_to_tell": 4}}, "DD-PBE0 against HSE06": {"on_each_member's_sign": {"agree": 4, "disagree": 0}, "on_each_pair's_order": {"agree": 3, "disagree": 0, "too_close_to_tell": 3}, "mean_difference": 0.00075, "mean_absolute_difference_as_percent_of_the_mean_size": 3.4, "mean_absolute_difference_in_changes_between_members_as_percent_of_their_mean_size": 20.3}, "r²SCAN against HSE06": {"on_each_member's_sign": {"agree": 4, "disagree": 0}, "on_each_pair's_order": {"agree": 3, "disagree": 0, "too_close_to_tell": 3}, "mean_difference": 0.0065, "mean_absolute_difference_as_percent_of_the_mean_size": 5.1, "mean_absolute_difference_in_changes_between_members_as_percent_of_their_mean_size": 13.5}, "PBEsol against HSE06": {"on_each_member's_sign": {"agree": 4, "disagree": 0}, "on_each_pair's_order": {"agree": 2, "disagree": 0, "too_close_to_tell": 4}, "mean_difference": -0.0035, "mean_absolute_difference_as_percent_of_the_mean_size": 16.6, "mean_absolute_difference_in_changes_between_members_as_percent_of_their_mean_size": 91.6}}}]}